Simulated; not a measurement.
{"material": "Cmcm NiB(111) on R-3m CuInO₂(01-12)", "family": "metals on semiconductors and insulators", "design": {"substrate": "CuInO2", "film": "NiB", "fit": 1}, "method": "One abrupt interface between two stoichiometric slabs in vacuum, at 0 K, with the film strained to the substrate. Each crystal was relaxed beforehand in r²SCAN+rVV10 in VASP. The learned potential PET-MAD ranked its faces and endings, and with D3 chose the arrangement, and but for a ferromagnet set the film's thinning and inner displacements and each slab's far face, which DFT holds as they are. r²SCAN+rVV10 in our DFT code (PAW, 480 eV, dipole correction) relaxed up to 6 Å on each side of the interface, and the same atoms of each slab alone, for up to three pairs of endings. The values are those of the pair with the highest work of separation less what its two cuts cost in the potential. Band edges are those of the unstrained bulk crystals in HSE06, plus any spin–orbit shift from r²SCAN in VASP, lined up by the atoms' potentials in each slab's middle, and followed to the interface along any field there.", "check_against_measurements": {"summary": "The barriers were compared with published measurements on 249 pairs, whatever face was measured and with a pair's two barriers related by its measured gap, and were 0.45 eV off for electrons and 0.53 for holes (root mean square), with the largest misses on wide gaps. Their differences between two substrates under one metal beat predicting none, though for electrons only narrowly without the gaps of over 5 eV, but those between two metals on one substrate didn't: they were 0.44 eV off against 0.38, though 70% of those measured at 0.2 eV or more had the right sign. The works were compared with those of 62 pairs, mostly from liquid drops on ceramics or glass and then raised by 28% (the median by which the solid metals' calculated surface energies exceed their liquids' measured surface tensions), and were 0.76 J/m² too high on average, most of all on nitrides, SiC and diamond, and their differences were worse than predicting none (1.04 against 0.54 J/m²). The dipole is unchecked. Where two metals' barriers were calculated to differ by 0.65 eV or more, the measured difference was typically a third of that, so a ranking of metals is the calculation's, and may not hold in real contacts. The 25 electron barriers that were calculated at 0.6 eV or less, with 1.5 eV or more for holes, were 0.5 eV too low on average. About a fifth of the library was added after this comparison: most of its magnets, ordered alloys and semimetals, every crystal of over 24 atoms, and those with Pr, Nd or a noble gas. Eleven electron barriers with those metals, seven of them Cr's, were then 0.77 eV off, or 0.43 without Cr on BN, which was 2.2 eV too low. Three more were stopped unfinished.", "properties": {"electron barrier": {"bar": "missed, with an error in a change of substrate of 0.63 eV, against a bar of 0.40 and 1.31 for predicting no change", "least_change_taken_as_resolved": "0.65 eV"}, "hole barrier": {"bar": "missed, with an error in a change of substrate of 0.80 eV, against a bar of 0.40 and 1.71 for predicting no change", "least_change_taken_as_resolved": "0.8 eV"}}, "failed": {"a barrier's change between two metals on one substrate": "an error of 0.44 eV, against a bar of 0.40 and 0.38 for predicting no change", "work of separation": "an error in a change of 1.04 J/m², against a bar of 0.45 and 0.54 for predicting no change"}}, "warnings": ["Nothing tests whether the two crystals would react, or whether this interface could be grown. Other faces, endings or oxygen contents can give very different values."], "caution": "Some of these results are doubtful; see the notes after them.", "substrate": {"formula": "CuInO2", "space_group": "R-3m", "lattice_lengths_A": [3.299, 3.299, 17.358], "face": "(01-12)", "cells_in_the_ending": 1, "outer_planes_before_relaxing": "O, CuIn at 0.6 Å, O at 1.1 Å, O at 2.7 Å", "hse06_gap_eV": 1.69, "spin_orbit_coupling_included": true, "bare_ionisation_energy_eV": 5.67, "bare_electron_affinity_eV": 3.98}, "film": {"formula": "NiB", "space_group": "Cmcm", "lattice_lengths_A": [2.908, 7.304, 2.959], "face": "(111)", "cells_in_the_ending": 1, "outer_planes_before_relaxing": "NiB, NiB at 0.6 Å, NiB at 2.1 Å, NiB at 2.6 Å", "bare_work_function_eV": 5.39}, "fit": "5 cells of NiB(111) on 4 of CuInO₂(01-12), with [3-1-2] along [2-1-10], in 80.4 Å² and 264 atoms; the film is strained by +4.5% and −2.3% in the plane and −0.7% along its normal", "values": {"electron_barrier_eV": 0.75, "hole_barrier_eV": 0.94, "work_of_separation_J_per_m2": 1.64, "shortest_distance_across_A": 1.36, "interface_dipole_eV": 0.66}, "standard_errors": {}, "definitions": {"electron_barrier_eV": "The substrate's conduction edge less the Fermi level.", "hole_barrier_eV": "The Fermi level less the substrate's valence edge.", "work_of_separation_J_per_m2": "The energy to part the interface into two relaxed slabs, with the film still strained.", "shortest_distance_across_A": "The shortest distance between an atom of the substrate and one of the film.", "interface_dipole_eV": "How far joining raises the film's levels against the substrate's, from where a common vacuum level puts them."}, "search": ["the learned potential PET-MAD, with D3's dispersion, relaxed 32 placings, and has a work of separation of 1.71 J/m² for this one", "CuInO₂ ends, before relaxing and in one cell of its face, in O, CuIn at 0.6 Å, O at 1.1 Å, O at 2.7 Å", "NiB ends, before relaxing and in one cell of its face, in NiB, NiB at 0.6 Å, NiB at 2.1 Å, NiB at 2.6 Å"], "other_endings": [], "bonding": "shortest distance across 1.36 Å (B–O, the film's atom first); contacts within 1.17 times their covalent radii and 0.7 Å of both atoms' shortest: B–O 2.5 per nm² at 1.36–1.45 Å, B–Cu 3.7 per nm² at 1.97–2.11 Å, Ni–Cu 5.0 per nm² at 2.41–2.81 Å, Ni–In 5.0 per nm² at 2.68–2.84 Å", "structure": {"cell_A": [[-6.599, 0.0, 0.0], [-3.299, -12.183, 0.0], [0.0, 0.0, 48.0]], "symbols": "O Cu In O O Cu In O O Cu In O O Cu In O O Cu In O O Cu In O O Cu In O O Cu In O O Cu In O O Cu In O O Cu In O O Cu In O O Cu In O O Cu In O O Cu In O O Cu In O O Cu In O O Cu In O O Cu In O O Cu In O O Cu In O O Cu In O O Cu In O O Cu In O O Cu In O O Cu In O O Cu In O O Cu In O O Cu In O O Cu In O O Cu In O O Cu In O O Cu In O O Cu In O O Cu In O O Cu In O B Ni Ni B B Ni Ni B B Ni Ni B B Ni Ni B B Ni Ni B B Ni Ni B B Ni Ni B B Ni Ni B B Ni Ni B B Ni Ni B B Ni Ni B B Ni Ni B B Ni Ni B B Ni Ni B B Ni Ni B B Ni Ni B B Ni Ni B B Ni Ni B B Ni Ni B B Ni Ni B B Ni Ni B B Ni Ni B B Ni Ni B B Ni Ni B B Ni Ni B B Ni Ni B B Ni Ni B B Ni Ni B B Ni Ni B B Ni Ni B", "substrate_atoms": 144, "positions_from_the_learned_potential_A": [[-3.3, -5.45, 6.53], [-3.3, -1.09, 7.13], [-4.95, -4.32, 7.13], [-3.3, -2.88, 7.55], [-4.95, -4.5, 9.28], [-4.95, -0.14, 9.84], [-3.3, -3.17, 9.74], [-4.95, -1.89, 10.34], [-3.3, -3.62, 11.89], [-3.3, -5.36, 12.46], [-4.95, -2.32, 12.46], [-3.3, -1.01, 13.03], [-4.95, -2.73, 14.6], [-4.95, -4.47, 15.18], [-3.3, -1.42, 15.18], [-4.95, -0.12, 15.75], [-3.3, -1.83, 17.32], [-3.3, -3.57, 17.89], [-4.95, -0.53, 17.89], [-3.3, -5.31, 18.46], [-4.95, -0.94, 20.03], [-4.95, -2.68, 20.6], [-3.3, -5.73, 20.6], [-4.95, -4.42, 21.18], [-3.3, -0.05, 22.74], [-3.3, -1.79, 23.32], [-4.95, -4.83, 23.32], [-6.6, -3.53, 23.89], [-4.98, -5.27, 25.46], [-4.94, -0.94, 25.9], [-3.35, -3.92, 26.03], [-5.03, -2.65, 26.52], [-3.38, -4.25, 28.15], [-6.59, -5.86, 28.92], [-4.97, -2.78, 28.71], [-6.74, -1.2, 29.05], [-6.6, -5.45, 6.53], [-6.6, -1.09, 7.13], [-1.65, -4.32, 7.13], [-6.6, -2.88, 7.55], [-1.65, -4.5, 9.28], [-1.65, -0.14, 9.84], [-6.6, -3.17, 9.74], [-1.65, -1.89, 10.34], [-6.6, -3.62, 11.89], [-6.6, -5.36, 12.46], [-1.65, -2.32, 12.46], [-6.6, -1.01, 13.03], [-1.65, -2.73, 14.6], [-1.65, -4.47, 15.18], [-6.6, -1.42, 15.18], [-1.65, -0.12, 15.75], [-6.6, -1.83, 17.32], [-6.6, -3.57, 17.89], [-1.65, -0.53, 17.89], [-6.6, -5.31, 18.46], [-1.65, -0.94, 20.03], [-1.65, -2.68, 20.6], [-6.6, -5.73, 20.6], [-1.65, -4.42, 21.18], [-6.6, -0.05, 22.74], [-6.6, -1.79, 23.32], [-1.65, -4.83, 23.32], [-3.3, -3.53, 23.89], [-1.68, -5.26, 25.46], [-1.68, -0.94, 25.9], [-6.64, -3.96, 26.06], [-1.67, -2.65, 26.52], [-6.68, -4.1, 28.28], [-3.3, -5.92, 28.88], [-1.83, -2.79, 28.72], [-3.4, -1.39, 28.47], [-3.3, -11.54, 6.53], [-3.3, -7.18, 7.13], [-4.95, -10.41, 7.13], [-3.3, -8.97, 7.55], [-4.95, -10.59, 9.28], [-4.95, -6.23, 9.84], [-3.3, -9.26, 9.74], [-4.95, -7.98, 10.34], [-3.3, -9.71, 11.89], [-3.3, -11.45, 12.46], [-4.95, -8.41, 12.46], [-3.3, -7.1, 13.03], [-4.95, -8.82, 14.6], [-4.95, -10.56, 15.18], [-3.3, -7.51, 15.18], [-4.95, -6.21, 15.75], [-3.3, -7.93, 17.32], [-3.3, -9.67, 17.89], [-4.95, -6.62, 17.89], [-3.3, -11.4, 18.46], [-4.95, -7.03, 20.03], [-4.95, -8.77, 20.6], [-3.3, -11.82, 20.6], [-4.95, -10.51, 21.18], [-3.3, -6.14, 22.74], [-3.3, -7.88, 23.32], [-4.95, -10.92, 23.32], [-6.6, -9.62, 23.89], [-4.92, -11.36, 25.43], [-4.92, -7.01, 26.0], [-3.25, -10.06, 26.03], [-4.89, -8.75, 26.55], [-3.19, -10.33, 28.14], [-6.81, -11.93, 29.41], [-4.92, -9.18, 28.7], [-6.41, -7.69, 28.99], [-6.6, -11.54, 6.53], [-6.6, -7.18, 7.13], [-8.25, -10.41, 7.13], [-6.6, -8.97, 7.55], [-8.25, -10.59, 9.28], [-8.25, -6.23, 9.84], [-6.6, -9.26, 9.74], [-8.25, -7.98, 10.34], [-6.6, -9.71, 11.89], [-6.6, -11.45, 12.46], [-8.25, -8.41, 12.46], [-6.6, -7.1, 13.03], [-8.25, -8.82, 14.6], [-8.25, -10.56, 15.18], [-6.6, -7.51, 15.18], [-8.25, -6.21, 15.75], [-6.6, -7.93, 17.32], [-6.6, -9.67, 17.89], [-8.25, -6.62, 17.89], [-6.6, -11.4, 18.46], [-8.25, -7.03, 20.03], [-8.25, -8.77, 20.6], [-6.6, -11.82, 20.6], [-8.25, -10.51, 21.18], [-6.6, -6.14, 22.74], [-6.6, -7.88, 23.32], [-8.25, -10.92, 23.32], [-3.3, -9.62, 23.89], [-8.22, -11.36, 25.43], [-8.24, -7.0, 25.98], [-6.56, -10.06, 26.01], [-8.2, -8.72, 26.55], [-6.56, -10.45, 28.11], [-3.11, -11.41, 29.7], [-8.08, -9.03, 28.7], [-3.24, -7.76, 29.23], [-6.69, -0.44, 41.47], [-4.69, -1.32, 41.28], [-2.08, -1.34, 40.99], [-6.68, -2.11, 41.05], [-5.42, -11.93, 39.61], [-6.68, -0.54, 39.36], [-4.05, -0.55, 38.97], [-2.07, -1.37, 38.87], [-0.78, -1.42, 37.58], [-5.36, -11.97, 37.46], [-2.75, -2.27, 37.04], [-4.04, -0.62, 36.89], [-2.77, -0.69, 35.61], [-0.77, -1.47, 35.46], [-4.75, -11.26, 35.06], [-2.73, -2.32, 34.93], [-1.46, -2.39, 33.64], [-2.74, -0.76, 33.55], [-6.7, -0.78, 33.07], [-4.65, -11.3, 32.92], [-3.43, -1.6, 31.55], [-1.5, -2.45, 31.47], [-2.03, -0.02, 31.29], [-6.91, -1.24, 30.4], [-3.39, -2.87, 41.47], [-1.39, -3.76, 41.28], [-5.38, -3.77, 40.99], [-3.38, -4.55, 41.05], [-5.42, -2.18, 39.61], [-3.38, -2.98, 39.36], [-7.35, -2.98, 38.97], [-5.37, -3.8, 38.87], [-4.08, -3.86, 37.58], [-5.36, -2.22, 37.46], [-6.05, -4.7, 37.04], [-7.34, -3.06, 36.89], [-6.07, -3.12, 35.61], [-4.07, -3.91, 35.46], [-4.75, -1.52, 35.06], [-6.04, -4.76, 34.92], [-4.77, -4.83, 33.62], [-6.08, -3.19, 33.55], [-3.45, -3.21, 33.13], [-4.69, -1.55, 32.94], [-6.75, -4.06, 31.52], [-4.75, -4.86, 31.49], [-5.39, -2.49, 31.3], [-3.46, -3.29, 31.06], [-3.39, -7.75, 41.47], [-7.99, -8.63, 41.28], [-5.38, -8.65, 40.99], [-3.38, -9.42, 41.05], [-5.42, -7.05, 39.61], [-3.38, -7.85, 39.36], [-7.35, -7.86, 38.97], [-5.37, -8.68, 38.87], [-4.08, -8.73, 37.58], [-5.36, -7.09, 37.46], [-6.05, -9.58, 37.04], [-7.34, -7.93, 36.89], [-6.07, -8.0, 35.61], [-4.07, -8.78, 35.46], [-4.76, -6.39, 35.04], [-6.02, -9.62, 34.91], [-4.73, -9.68, 33.62], [-6.04, -8.07, 33.49], [-3.41, -8.09, 33.1], [-4.72, -6.47, 32.86], [-6.7, -8.97, 31.55], [-4.7, -9.7, 31.41], [-5.5, -7.27, 31.14], [-3.35, -8.03, 30.65], [-6.69, -5.31, 41.47], [-4.69, -6.2, 41.28], [-2.08, -6.21, 40.99], [-6.68, -6.98, 41.05], [-2.13, -4.62, 39.61], [-6.68, -5.41, 39.36], [-4.05, -5.42, 38.97], [-2.07, -6.24, 38.87], [-7.38, -6.3, 37.58], [-2.06, -4.66, 37.46], [-2.75, -7.14, 37.04], [-4.04, -5.49, 36.89], [-2.77, -5.56, 35.61], [-7.37, -6.35, 35.46], [-1.47, -3.97, 35.06], [-2.75, -7.2, 34.91], [-8.04, -7.25, 33.65], [-2.77, -5.64, 33.51], [-6.74, -5.64, 33.13], [-1.42, -4.02, 32.91], [-3.44, -6.5, 31.57], [-8.05, -7.25, 31.58], [-2.16, -4.86, 31.17], [-6.77, -5.69, 31.01], [-6.69, -10.18, 41.47], [-4.69, -11.07, 41.28], [-8.68, -11.08, 40.99], [-6.68, -11.86, 41.05], [-8.72, -9.49, 39.61], [-6.68, -10.29, 39.36], [-4.05, -10.29, 38.97], [-8.66, -11.11, 38.87], [-7.38, -11.17, 37.58], [-8.66, -9.53, 37.46], [-9.35, -12.01, 37.04], [-4.04, -10.36, 36.89], [-9.37, -10.43, 35.61], [-7.37, -11.22, 35.46], [-8.05, -8.83, 35.06], [-9.34, -12.07, 34.91], [-8.04, -12.12, 33.65], [-9.32, -10.5, 33.53], [-6.68, -10.51, 33.11], [-7.97, -8.87, 32.92], [-3.38, -11.37, 31.64], [-7.98, -12.14, 31.6], [-8.67, -9.72, 31.24], [-6.66, -10.62, 30.95]], "relaxed_positions_A": [[-3.3, -5.45, 6.53], [-3.3, -1.09, 7.13], [-4.95, -4.32, 7.13], [-3.3, -2.88, 7.55], [-4.95, -4.5, 9.28], [-4.95, -0.14, 9.84], [-3.3, -3.17, 9.74], [-4.95, -1.89, 10.34], [-3.3, -3.62, 11.89], [-3.3, -5.36, 12.46], [-4.95, -2.32, 12.46], [-3.3, -1.01, 13.03], [-4.95, -2.73, 14.6], [-4.95, -4.47, 15.18], [-3.3, -1.42, 15.18], [-4.95, -0.12, 15.75], [-3.3, -1.83, 17.32], [-3.3, -3.57, 17.89], [-4.95, -0.53, 17.89], [-3.3, -5.31, 18.46], [-4.95, -0.94, 20.03], [-4.95, -2.68, 20.6], [-3.3, -5.73, 20.6], [-4.95, -4.42, 21.18], [-3.3, -0.05, 22.74], [-3.3, -1.79, 23.32], [-4.95, -4.83, 23.32], [-6.6, -3.53, 23.89], [-4.97, -5.26, 25.47], [-4.96, -0.93, 25.89], [-3.33, -3.91, 26.02], [-5.02, -2.64, 26.52], [-3.35, -4.24, 28.16], [-6.53, -5.85, 28.92], [-4.95, -2.76, 28.7], [-6.73, -1.22, 29.14], [-6.6, -5.45, 6.53], [-6.6, -1.09, 7.13], [-1.65, -4.32, 7.13], [-6.6, -2.88, 7.55], [-1.65, -4.5, 9.28], [-1.65, -0.14, 9.84], [-6.6, -3.17, 9.74], [-1.65, -1.89, 10.34], [-6.6, -3.62, 11.89], [-6.6, -5.36, 12.46], [-1.65, -2.32, 12.46], [-6.6, -1.01, 13.03], [-1.65, -2.73, 14.6], [-1.65, -4.47, 15.18], [-6.6, -1.42, 15.18], [-1.65, -0.12, 15.75], [-6.6, -1.83, 17.32], [-6.6, -3.57, 17.89], [-1.65, -0.53, 17.89], [-6.6, -5.31, 18.46], [-1.65, -0.94, 20.03], [-1.65, -2.68, 20.6], [-6.6, -5.73, 20.6], [-1.65, -4.42, 21.18], [-6.6, -0.05, 22.74], [-6.6, -1.79, 23.32], [-1.65, -4.83, 23.32], [-3.3, -3.53, 23.89], [-1.67, -5.24, 25.46], [-1.64, -0.93, 25.88], [-6.63, -3.94, 26.05], [-1.66, -2.63, 26.52], [-6.66, -4.09, 28.29], [-3.31, -5.92, 28.85], [-1.8, -2.77, 28.7], [-3.38, -1.37, 28.52], [-3.3, -11.54, 6.53], [-3.3, -7.18, 7.13], [-4.95, -10.41, 7.13], [-3.3, -8.97, 7.55], [-4.95, -10.59, 9.28], [-4.95, -6.23, 9.84], [-3.3, -9.26, 9.74], [-4.95, -7.98, 10.34], [-3.3, -9.71, 11.89], [-3.3, -11.45, 12.46], [-4.95, -8.41, 12.46], [-3.3, -7.1, 13.03], [-4.95, -8.82, 14.6], [-4.95, -10.56, 15.18], [-3.3, -7.51, 15.18], [-4.95, -6.21, 15.75], [-3.3, -7.93, 17.32], [-3.3, -9.67, 17.89], [-4.95, -6.62, 17.89], [-3.3, -11.4, 18.46], [-4.95, -7.03, 20.03], [-4.95, -8.77, 20.6], [-3.3, -11.82, 20.6], [-4.95, -10.51, 21.18], [-3.3, -6.14, 22.74], [-3.3, -7.88, 23.32], [-4.95, -10.92, 23.32], [-6.6, -9.62, 23.89], [-4.91, -11.34, 25.44], [-4.92, -7.0, 25.98], [-3.25, -10.04, 26.02], [-4.89, -8.74, 26.55], [-3.17, -10.33, 28.14], [-6.82, -11.9, 29.43], [-4.9, -9.17, 28.68], [-6.37, -7.68, 29.07], [-6.6, -11.54, 6.53], [-6.6, -7.18, 7.13], [-8.25, -10.41, 7.13], [-6.6, -8.97, 7.55], [-8.25, -10.59, 9.28], [-8.25, -6.23, 9.84], [-6.6, -9.26, 9.74], [-8.25, -7.98, 10.34], [-6.6, -9.71, 11.89], [-6.6, -11.45, 12.46], [-8.25, -8.41, 12.46], [-6.6, -7.1, 13.03], [-8.25, -8.82, 14.6], [-8.25, -10.56, 15.18], [-6.6, -7.51, 15.18], [-8.25, -6.21, 15.75], [-6.6, -7.93, 17.32], [-6.6, -9.67, 17.89], [-8.25, -6.62, 17.89], [-6.6, -11.4, 18.46], [-8.25, -7.03, 20.03], [-8.25, -8.77, 20.6], [-6.6, -11.82, 20.6], [-8.25, -10.51, 21.18], [-6.6, -6.14, 22.74], [-6.6, -7.88, 23.32], [-8.25, -10.92, 23.32], [-3.3, -9.62, 23.89], [-8.22, -11.34, 25.44], [-8.23, -6.99, 25.97], [-6.56, -10.06, 26.01], [-8.18, -8.7, 26.56], [-6.55, -10.42, 28.12], [-3.15, -11.4, 29.71], [-8.07, -8.99, 28.7], [-3.26, -7.76, 29.23], [-6.69, -0.46, 41.51], [-4.69, -1.35, 41.32], [-2.09, -1.36, 41.03], [-6.69, -2.14, 41.09], [-5.43, -11.95, 39.65], [-6.69, -0.57, 39.4], [-4.06, -0.57, 39.01], [-2.07, -1.39, 38.91], [-0.79, -1.45, 37.62], [-5.37, -11.99, 37.5], [-2.76, -2.29, 37.08], [-4.04, -0.64, 36.93], [-2.78, -0.71, 35.65], [-0.77, -1.5, 35.5], [-4.76, -11.28, 35.09], [-2.75, -2.34, 34.95], [-1.5, -2.4, 33.67], [-2.75, -0.75, 33.57], [-6.72, -0.79, 33.07], [-4.66, -11.29, 32.93], [-3.44, -1.6, 31.56], [-1.52, -2.47, 31.51], [-2.04, -0.04, 31.3], [-6.88, -1.22, 30.49], [-3.39, -2.9, 41.51], [-1.39, -3.78, 41.32], [-5.39, -3.8, 41.03], [-3.39, -4.57, 41.09], [-5.43, -2.2, 39.65], [-3.39, -3.0, 39.4], [-7.36, -3.01, 39.01], [-5.37, -3.83, 38.91], [-4.09, -3.89, 37.62], [-5.37, -2.24, 37.5], [-6.06, -4.73, 37.08], [-7.34, -3.08, 36.93], [-6.08, -3.15, 35.65], [-4.07, -3.94, 35.5], [-4.78, -1.55, 35.09], [-6.05, -4.78, 34.95], [-4.79, -4.84, 33.65], [-6.09, -3.2, 33.57], [-3.48, -3.23, 33.16], [-4.7, -1.54, 32.95], [-6.77, -4.06, 31.59], [-4.78, -4.85, 31.51], [-5.4, -2.49, 31.33], [-3.48, -3.28, 31.06], [-3.39, -7.77, 41.51], [-7.99, -8.66, 41.32], [-5.39, -8.67, 41.03], [-3.39, -9.45, 41.09], [-5.43, -7.08, 39.65], [-3.39, -7.88, 39.4], [-7.36, -7.88, 39.01], [-5.37, -8.7, 38.91], [-4.09, -8.76, 37.62], [-5.37, -7.12, 37.5], [-6.06, -9.6, 37.08], [-7.34, -7.95, 36.93], [-6.08, -8.02, 35.65], [-4.07, -8.81, 35.5], [-4.77, -6.42, 35.08], [-6.03, -9.63, 34.93], [-4.75, -9.69, 33.65], [-6.04, -8.06, 33.51], [-3.44, -8.11, 33.11], [-4.74, -6.46, 32.87], [-6.73, -8.96, 31.58], [-4.72, -9.71, 31.44], [-5.54, -7.28, 31.15], [-3.35, -7.99, 30.66], [-6.69, -5.34, 41.51], [-4.69, -6.22, 41.32], [-2.09, -6.23, 41.03], [-6.69, -7.01, 41.09], [-2.13, -4.64, 39.65], [-6.69, -5.44, 39.4], [-4.06, -5.45, 39.01], [-2.07, -6.26, 38.91], [-7.39, -6.32, 37.62], [-2.07, -4.68, 37.5], [-2.76, -7.16, 37.08], [-4.04, -5.52, 36.93], [-2.78, -5.58, 35.65], [-7.37, -6.37, 35.5], [-1.48, -3.99, 35.09], [-2.77, -7.22, 34.94], [-8.07, -7.27, 33.69], [-2.78, -5.64, 33.54], [-6.76, -5.66, 33.15], [-1.44, -4.02, 32.93], [-3.48, -6.49, 31.59], [-8.08, -7.24, 31.63], [-2.17, -4.87, 31.2], [-6.79, -5.69, 31.01], [-6.69, -10.21, 41.51], [-4.69, -11.09, 41.32], [-8.69, -11.11, 41.03], [-6.69, -11.88, 41.09], [-8.73, -9.51, 39.65], [-6.69, -10.31, 39.4], [-4.06, -10.32, 39.01], [-8.67, -11.14, 38.91], [-7.39, -11.2, 37.62], [-8.67, -9.55, 37.5], [-9.35, -12.04, 37.08], [-4.04, -10.39, 36.93], [-9.38, -10.46, 35.65], [-7.37, -11.25, 35.5], [-8.07, -8.85, 35.1], [-9.36, -12.09, 34.92], [-8.06, -12.12, 33.68], [-9.32, -10.49, 33.55], [-6.71, -10.52, 33.15], [-7.99, -8.87, 32.94], [-3.39, -11.36, 31.67], [-7.98, -12.14, 31.6], [-8.68, -9.72, 31.24], [-6.68, -10.6, 30.97]], "largest_force_eV_per_A": 0.025}, "notes_on_the_results": {"known_limit": "The crystals have begun to react or mix, which the values include, where atoms have lost at least half of their shortest bonds to their own crystal and are bonded to the other: 1 B of NiB (from B to O) and 1 B of NiB (from B to Cu). Against measurements of liquid metals on crystals with a gap, this method's works of separation did worse than predicting no change. They are those of ideal, clean faces, and can be many times the measured ones, above all on diamond, SiC and nitrides. Our DFT code often warns that a k-mesh, which is shifted off Γ, lacks the crystal's symmetry. For 107 bulk crystals with that warning, the HSE06 gaps were within 0.1 eV of VASP's. Its effect on the slabs is untested.", "warnings": ["The interface has rearranged, moving an atom of Cu in CuInO₂ by 1.3 Å. The work includes that, and another search could end elsewhere."]}, "run_times": ["structure search with the learned potential PET-MAD and D3 (264 atoms): 514 s on 16 vCPUs (AMD EPYC).", "r²SCAN+rVV10 potentials and edges of a bulk crystal in our DFT code (4 atoms): 5 s on 16 vCPUs (AMD EPYC).", "HSE06 band edges of a bulk crystal in our DFT code (4 atoms): 9 s on 16 vCPUs (AMD EPYC).", "r²SCAN+rVV10 relaxation of a slab in our DFT code, 3 runs (120 to 264 atoms): 207 to 2,203 s each on 16 vCPUs (AMD EPYC, Intel Xeon).", "r²SCAN+rVV10 single point of a slab in our DFT code, 2 runs (144 to 264 atoms): 140 to 1,353 s each on 60 vCPUs (AMD EPYC, Intel Xeon).", "r²SCAN+rVV10 single point of a slab in our DFT code (120 atoms): 211 s on 16 vCPUs (AMD EPYC)."]}